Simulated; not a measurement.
{"material": "amorphous Si₆₉Y₃₁ oxynitride with 18% N", "family": "silicate, aluminate and oxynitride glasses", "design": {"Al": 0, "Mg": 0, "Sr": 0, "La": 0, "Y": 31, "Sc": 0, "Ta": 0, "Ti": 0, "nitrogen": 18}, "nominal_atomic_percent": {"Si": 25.62, "Y": 11.51, "O": 51.55, "N": 11.31}, "method": "One small cell of this glass, which a learned potential quenched from the melt. r²SCAN in the DFT code relaxed the atoms without spin, in a cell whose volume the potential had set, and HSE06 was run on the result. A gap lies between a cell's highest filled and lowest empty levels at Γ, so tail and defect states count. The formation energy is from the elements' crystals and O₂ and N₂ molecules, with no correction. The quench is many orders of magnitude faster than any real melt's, and the glass has no hydrogen or pores, so a deposited film may be denser or lighter. This composition may crystallise, unmix or lose nitrogen when it is really melted.", "check_against_measurements": "None of these values has been checked against measurements.", "atoms_in_the_cell": {"N": 9, "O": 42, "Si": 21, "Y": 9}, "shows_crystalline_order": false, "formation_energy_ev_per_atom": -2.803, "r2scan_gap_ev": 3.451, "hse06_gap_ev": 4.372, "relaxation": {"converged": true, "steps": 7, "energy_change_ev": -0.105, "largest_force_left_ev_per_angstrom": 0.046}, "structure_from_the_learned_potential": {"cubic_cell_side_angstrom": 10.289, "positions_angstrom": {"N": [[8.71, 5.294, 9.179], [9.083, 2.526, 8.886], [7.894, 7.896, 9.86], [2.178, 9.454, 0.977], [3.572, 0.998, 4.262], [2.428, 8.732, 3.693], [7.851, 4.181, 6.718], [1.869, 5.199, 0.638], [8.747, 6.812, 6.818]], "O": [[5.37, 8.538, 9.317], [2.121, 3.012, 5.224], [6.056, 5.968, 1.258], [0.844, 0.864, 8.152], [5.962, 5.86, 4.925], [9.89, 9.06, 1.938], [7.256, 3.631, 0.491], [1.211, 6.676, 6.488], [0.245, 7.257, 8.964], [2.637, 9.214, 7.844], [3.786, 3.395, 0.493], [3.978, 6.155, 9.212], [3.838, 7.521, 1.442], [7.067, 0.633, 1.654], [3.448, 5.742, 3.919], [6.777, 8.813, 7.272], [1.509, 0.206, 5.681], [1.057, 0.74, 3.035], [9.815, 6.455, 1.087], [5.216, 1.332, 9.019], [9.411, 2.197, 6.05], [4.672, 3.621, 5.011], [3.893, 5.627, 6.574], [8.399, 2.34, 3.397], [5.256, 3.909, 8.091], [2.705, 4.129, 8.417], [0.626, 4.896, 3.104], [10.247, 0.751, 0.428], [5.645, 3.713, 2.424], [8.51, 10.105, 3.894], [6.196, 1.152, 4.004], [1.406, 2.599, 9.945], [4.296, 1.774, 6.699], [4.692, 9.675, 2.494], [0.04, 8.963, 7.073], [6.5, 6.336, 7.99], [9.656, 7.742, 4.275], [5.281, 9.256, 5.181], [7.464, 8.049, 2.962], [6.908, 1.881, 7.166], [7.882, 4.92, 2.975], [9.759, 3.844, 0.944]], "Si": [[8.725, 3.813, 9.977], [3.574, 2.383, 5.289], [4.029, 5.03, 8.081], [0.75, 10.156, 1.544], [2.119, 0.027, 4.186], [4.964, 0.046, 4.034], [4.452, 5.302, 5.104], [5.458, 2.347, 7.77], [0.39, 5.096, 1.492], [3.194, 8.836, 2.185], [6.745, 7.866, 8.61], [7.96, 5.569, 7.623], [7.618, 0.958, 3.14], [9.178, 6.805, 9.896], [10.258, 7.344, 7.256], [2.398, 3.845, 10.003], [0.231, 1.664, 9.392], [1.294, 9.943, 7.21], [8.426, 2.673, 7.219], [8.963, 8.674, 3.183], [6.852, 4.67, 1.799]], "Y": [[4.816, 9.788, 7.493], [5.551, 2.049, 0.804], [7.213, 7.702, 5.329], [6.212, 8.199, 1.176], [2.504, 7.645, 9.713], [3.949, 5.301, 1.753], [1.33, 6.722, 4.383], [0.19, 2.718, 4.27], [7.015, 3.752, 4.594]]}}, "structure_relaxed_by_dft": {"cubic_cell_side_angstrom": 10.289, "positions_angstrom": {"N": [[8.718, 5.295, 9.184], [9.078, 2.53, 8.88], [7.891, 7.872, 9.854], [2.204, 9.464, 0.966], [3.574, 0.989, 4.267], [2.431, 8.733, 3.68], [7.901, 4.192, 6.698], [1.861, 5.196, 0.647], [8.765, 6.829, 6.842]], "O": [[5.38, 8.531, 9.279], [2.093, 2.973, 5.244], [6.062, 5.963, 1.267], [0.882, 0.916, 8.137], [5.942, 5.831, 4.911], [9.955, 9.028, 1.947], [7.259, 3.65, 0.509], [1.226, 6.767, 6.487], [0.257, 7.252, 8.974], [2.63, 9.23, 7.809], [3.778, 3.392, 0.489], [4.0, 6.152, 9.233], [3.83, 7.506, 1.447], [7.08, 0.661, 1.626], [3.412, 5.723, 3.949], [6.801, 8.819, 7.248], [1.47, 0.195, 5.651], [1.07, 0.756, 3.024], [9.805, 6.447, 1.104], [5.241, 1.328, 9.016], [9.372, 2.112, 6.052], [4.652, 3.606, 5.034], [3.893, 5.624, 6.597], [8.38, 2.367, 3.386], [5.242, 3.901, 8.113], [2.692, 4.131, 8.425], [0.603, 4.898, 3.124], [10.242, 0.723, 0.411], [5.646, 3.709, 2.418], [8.566, 10.148, 3.84], [6.204, 1.125, 3.979], [1.389, 2.607, 9.983], [4.267, 1.764, 6.718], [4.704, 9.66, 2.49], [0.003, 9.011, 7.134], [6.519, 6.346, 7.949], [9.621, 7.768, 4.301], [5.284, 9.242, 5.18], [7.476, 8.09, 2.938], [6.877, 1.913, 7.131], [7.867, 4.942, 3.008], [9.752, 3.842, 0.957]], "Si": [[8.729, 3.818, 9.983], [3.553, 2.368, 5.307], [4.019, 5.026, 8.104], [0.768, 10.154, 1.526], [2.115, 0.018, 4.176], [4.971, 0.028, 4.028], [4.433, 5.29, 5.119], [5.437, 2.346, 7.772], [0.383, 5.09, 1.51], [3.209, 8.833, 2.174], [6.765, 7.867, 8.584], [7.979, 5.568, 7.627], [7.626, 0.974, 3.113], [9.19, 6.798, 9.909], [10.258, 7.392, 7.272], [2.39, 3.845, 10.007], [0.228, 1.668, 9.394], [1.284, 9.967, 7.199], [8.414, 2.668, 7.212], [8.97, 8.695, 3.174], [6.858, 4.675, 1.825]], "Y": [[4.829, 9.766, 7.461], [5.56, 2.058, 0.799], [7.253, 7.668, 5.345], [6.239, 8.17, 1.154], [2.499, 7.63, 9.691], [3.951, 5.28, 1.77], [1.313, 6.749, 4.392], [0.159, 2.674, 4.294], [6.991, 3.731, 4.594]]}}, "run_times": ["a learned potential's quench at 7 K/ps in LAMMPS, 4 melts to a run, 4 runs (399 to 401 atoms): 2,816 to 3,770 s each on 4 vCPUs (AMD EPYC, Intel Xeon).", "a learned potential's quench of 6 small cells in LAMMPS (78 atoms): 226 s on 4 vCPUs (AMD EPYC).", "r²SCAN relaxation, 6 runs (78 to 81 atoms): 21 to 67 s each on 16 vCPUs (AMD EPYC, Intel Xeon).", "r²SCAN single point, 6 runs (78 to 81 atoms): 6 to 10 s each on 16 vCPUs (Intel Xeon).", "HSE06 single point, 6 runs (78 to 81 atoms): 12 to 49 s each on 16 vCPUs (AMD EPYC, Intel Xeon)."]}